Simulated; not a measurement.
{"formula": "RbV2PS10", "space_group": "Pc", "property": "orbital make-up of the electronic states", "method": {"name": "r²SCAN+rVV10, with Löwdin's projections of the states", "program": "our DFT code", "known_error": "In our tests on 61 crystals, our DFT code and VASP agreed within 0.05 eV on a centre and 1 point on a share nine times in ten, but another choice of orbitals often changes a share by 10 to 60% of itself, and typically moves a centre by 0.1 eV, or by 0.3 for an early metal's d and 0.7 for a metal's p."}, "notes": ["Our DFT code projects the states on free atoms' orbitals, made orthogonal by Löwdin's method, and our own script averages over energy, so counts and shares are approximate.", "A shell's centre is the mean energy of the middle 80% of its filled states, over all its element's atoms, and its marks are the means around their 10% and 90% points. Its count includes its share of the bonds, so a formally empty shell has one too.", "Energies are from the valence-band top, and states are counted down to −17 eV. A shell may have gaps between its marks, so its centre is a mean and needn't be a level. Weight in a distant band can pull a mark far out, and the centre too.", "The shares of the highest filled and the lowest empty state are means over any states that are degenerate with them. Those within 0.3 eV can differ, since a flatter band nearby can outweigh that state.", "The rest of the states lies in shells that aren't named, such as most elements' outer s, or in no orbital, as between the atoms. Most metals' empty p shells aren't projected on, so their neighbours' counts and shares take in part of that weight.", "These states are calculated without spin–orbit coupling, which would split Rb 4p.", "The remaining notes are on the crystal's structure and ground state.", "Without a U, the gap in r²SCAN+rVV10 of a compound with moments on an open d shell can be several times too narrow.", "r²SCAN+rVV10 can choose the wrong magnetic order, or give one to a crystal that really has none."], "caution": "The crystal's structure or ground state is in some doubt; see the notes after the results.", "values": {"filled_shells": {"Rb 4p": {"electrons_per_atom": 6.0, "centre_eV": -10.58, "lower_mark_eV": -10.8, "upper_mark_eV": -10.5}, "V 3d": {"electrons_per_atom": 3.8, "centre_eV": -2.08, "lower_mark_eV": -6.5, "upper_mark_eV": -0.3}, "P 3p": {"electrons_per_atom": 2.8, "centre_eV": null, "lower_mark_eV": null, "upper_mark_eV": -3.9}, "S 3p": {"electrons_per_atom": 4.4, "centre_eV": -3.37, "lower_mark_eV": -7.0, "upper_mark_eV": -0.9}}, "shares_within_0.3_eV_of_the_valence_band_top_percent": {"V 3d": 50, "S 3p": 48, "the rest": 2}, "shares_within_0.3_eV_of_the_conduction_band_bottom_percent": {"V 3d": 48, "S 3p": 46, "P 3p": 1, "the rest": 5}, "shares_of_the_highest_filled_state_percent": {"S 3p": 55, "V 3d": 43, "the rest": 2}, "shares_of_the_lowest_empty_state_percent": {"V 3d": 51, "S 3p": 44, "the rest": 5}}, "structure": {"cell": {"a": 6.915, "b": 7.45, "c": 12.808, "beta": 107.76}, "sites": [["Rb", "2a", 0, -0.0079, 0], ["V", "2a", 0.4571, 0.4312, 0.7744], ["V", "2a", 0.4671, 0.436, 0.4965], ["P", "2a", 0.6157, 0.0947, 0.6636], ["S", "2a", 0.2153, 0.3718, 0.3254], ["S", "2a", 0.2153, 0.3702, 0.8689], ["S", "2a", 0.2097, 0.4364, 0.5944], ["S", "2a", 0.3982, 0.3485, 0.1258], ["S", "2a", 0.4141, 0.0997, 0.7513], ["S", "2a", 0.4747, 0.094, 0.4979], ["S", "2a", 0.7194, 0.3595, 0.6802], ["S", "2a", 0.7146, 0.3894, 0.3959], ["S", "2a", 0.7039, 0.3626, 0.9572], ["S", "2a", 0.8255, 0.0933, 0.213]], "relaxed_in": "r²SCAN+rVV10", "starting_structure": "a guess, made by putting other elements into another crystal's structure, and relaxing or resizing it with learned potentials"}, "ground_state": {"method": "r²SCAN+rVV10", "program": "our DFT code", "energy_above_hull_meV_per_atom": 0, "magnetic_order": "antiferromagnetic"}, "notes_on_the_results": {"notes": ["Part of P 3p lies far down, among the s bands, which pull its lower mark down to −13.2 eV, and can pull its centre too, which comes out at −7.99 eV, so neither is given as a value.", "The highest energy at which Rb 4p holds most of the states is −10.47 eV, and the next band begins 2.00 eV above that.", "The remaining notes are on the crystal's structure and ground state.", "The crystal's relaxation moved far from the starting structure."]}, "run_times": {"this_property": ["Our DFT code, r²SCAN+rVV10 single point with density of states (56 atoms, 3×3×3 k-mesh, 180-point k-mesh for the density of states, spin-polarised): 7.9 min on 16 vCPUs (AMD EPYC)."]}}